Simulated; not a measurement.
{"series": "Wet etching by F⁻, with 1 further water molecule: SiF₃ bound to SiH₃ through a bridge", "what_changes": "the bridge", "about": "These values are gathered from the members' own records, and the series may have further members that aren't given here. A pair of members is compared in the methods that have both. The methods disagree on it if two put it in opposite orders, each by more than any stated margin, and it's otherwise too close to tell if one is within that margin. Signs are counted likewise. A percentage is null where the mean size is within the margin. Agreement between methods doesn't show that they're right.", "quantities": [{"quantity": "the free-energy barrier at 25 °C, in kJ/mol, as the largest rise from the separate reactants, their complex or an intermediate", "methods_and_checks": ["Each cluster is a free molecule, whose name gives the bond that breaks after a dash, or as atoms 1 and 2 of its SMILES, and one step's rate isn't a film's etch rate. The functionals' values are def2-TZVPD single points by PySCF 2.15.1, in SMD water unless another continuum is named, on B3LYP-D4's structures, which a learned potential proposed, and with B3LYP-D4's vibrations. Any CCSD(T) is Psi4 1.11's DLPNO, with MP2's correction to the basis limit and ωB97M-V's solvation. The separate reactants are the cluster alone, and the etchant with its waters, each at 1 mol/L but for water, which is pure. Every method's barrier is along the path whose top is the lowest found by ωB97M-V, though it may start from a minimum beside that path, and every method's highest free energy is on that same path, which needn't be the lowest by the other methods. These calculations missed their check against measurements. ωB97M-V's barriers are 13 kJ/mol (17%) off on average for molecules in water, and order 49 of 53 clearly different pairs rightly, but its differences are about as far off as the measured ones are large. Against films' etch rates it's 27 kJ/mol (30%) off for Si, Ge and their compounds, and 44 (54%) too low for metals' oxides. It orders only 24 of 35 clear pairs of films rightly, and wrongly makes nitride faster than silica in dilute HF, and Ge slower than Si in H₂O₂.", "The continuum alone hydrates a small ion too weakly, so with few waters the separate reactants lie too high, by tens of kJ/mol where there are none, and the levels above them are too low. The barrier can still be much higher, with so little water to carry a proton or hydrate the group that leaves."], "members": [{"member": "SiF₃–OSiH₃", "note": "Associative.", "ωB97M-V": 74.7, "PBE0-D3(BJ)": 73.2, "r²SCAN-D4": 67.0, "LC-ωPBE-D3(BJ)": 72.7, "CCSD(T)": 84.4, "ωB97M-V in C-PCM": 73.5}, {"member": "SiF₃–NHSiH₃", "note": "Associative. Its record lists a doubt.", "ωB97M-V": 70.5, "PBE0-D3(BJ)": 66.6, "r²SCAN-D4": 59.6, "LC-ωPBE-D3(BJ)": 67.2, "CCSD(T)": 79.1, "ωB97M-V in C-PCM": 67.8}, {"member": "SiF₃–N(SiH₃)₂", "note": "Associative.", "ωB97M-V": 73.3, "PBE0-D3(BJ)": 69.7, "r²SCAN-D4": 61.7, "LC-ωPBE-D3(BJ)": 70.0, "CCSD(T)": 81.5, "ωB97M-V in C-PCM": 70.1}], "agreement": {"margin": 4.0, "all methods": {"on_each_member's_sign": {"agree": 3, "disagree": 0}, "on_each_pair's_order": {"agree": 1, "disagree": 0, "too_close_to_tell": 2}}, "PBE0-D3(BJ) against ωB97M-V": {"on_each_member's_sign": {"agree": 3, "disagree": 0}, "on_each_pair's_order": {"agree": 1, "disagree": 0, "too_close_to_tell": 2}, "mean_difference": -3.0, "mean_absolute_difference_as_percent_of_the_mean_size": 4.1, "mean_absolute_difference_in_changes_between_members_as_percent_of_their_mean_size": null}, "r²SCAN-D4 against ωB97M-V": {"on_each_member's_sign": {"agree": 3, "disagree": 0}, "on_each_pair's_order": {"agree": 1, "disagree": 0, "too_close_to_tell": 2}, "mean_difference": -10.1, "mean_absolute_difference_as_percent_of_the_mean_size": 13.8, "mean_absolute_difference_in_changes_between_members_as_percent_of_their_mean_size": null}, "LC-ωPBE-D3(BJ) against ωB97M-V": {"on_each_member's_sign": {"agree": 3, "disagree": 0}, "on_each_pair's_order": {"agree": 1, "disagree": 0, "too_close_to_tell": 2}, "mean_difference": -2.87, "mean_absolute_difference_as_percent_of_the_mean_size": 3.9, "mean_absolute_difference_in_changes_between_members_as_percent_of_their_mean_size": null}, "CCSD(T) against ωB97M-V": {"on_each_member's_sign": {"agree": 3, "disagree": 0}, "on_each_pair's_order": {"agree": 1, "disagree": 0, "too_close_to_tell": 2}, "mean_difference": 8.83, "mean_absolute_difference_as_percent_of_the_mean_size": 12.1, "mean_absolute_difference_in_changes_between_members_as_percent_of_their_mean_size": null}, "ωB97M-V in C-PCM against ωB97M-V": {"on_each_member's_sign": {"agree": 3, "disagree": 0}, "on_each_pair's_order": {"agree": 1, "disagree": 0, "too_close_to_tell": 2}, "mean_difference": -2.37, "mean_absolute_difference_as_percent_of_the_mean_size": 3.2, "mean_absolute_difference_in_changes_between_members_as_percent_of_their_mean_size": null}}}, {"quantity": "the path's highest free energy above the separate reactants at 25 °C, in kJ/mol", "methods_and_checks": ["Each cluster is a free molecule, whose name gives the bond that breaks after a dash, or as atoms 1 and 2 of its SMILES, and one step's rate isn't a film's etch rate. The functionals' values are def2-TZVPD single points by PySCF 2.15.1, in SMD water unless another continuum is named, on B3LYP-D4's structures, which a learned potential proposed, and with B3LYP-D4's vibrations. Any CCSD(T) is Psi4 1.11's DLPNO, with MP2's correction to the basis limit and ωB97M-V's solvation. The separate reactants are the cluster alone, and the etchant with its waters, each at 1 mol/L but for water, which is pure. Every method's barrier is along the path whose top is the lowest found by ωB97M-V, though it may start from a minimum beside that path, and every method's highest free energy is on that same path, which needn't be the lowest by the other methods. These calculations missed their check against measurements. ωB97M-V's barriers are 13 kJ/mol (17%) off on average for molecules in water, and order 49 of 53 clearly different pairs rightly, but its differences are about as far off as the measured ones are large. Against films' etch rates it's 27 kJ/mol (30%) off for Si, Ge and their compounds, and 44 (54%) too low for metals' oxides. It orders only 24 of 35 clear pairs of films rightly, and wrongly makes nitride faster than silica in dilute HF, and Ge slower than Si in H₂O₂.", "The continuum alone hydrates a small ion too weakly, so with few waters the separate reactants lie too high, by tens of kJ/mol where there are none, and the levels above them are too low. The barrier can still be much higher, with so little water to carry a proton or hydrate the group that leaves."], "members": [{"member": "SiF₃–OSiH₃", "ωB97M-V": 26.6, "PBE0-D3(BJ)": 29.5, "r²SCAN-D4": 24.9, "LC-ωPBE-D3(BJ)": 30.4, "CCSD(T)": 29.2, "ωB97M-V in C-PCM": 29.2}, {"member": "SiF₃–NHSiH₃", "ωB97M-V": 6.9, "PBE0-D3(BJ)": 9.2, "r²SCAN-D4": 2.4, "LC-ωPBE-D3(BJ)": 12.2, "CCSD(T)": 7.9, "ωB97M-V in C-PCM": 7.7}, {"member": "SiF₃–N(SiH₃)₂", "ωB97M-V": 30.2, "PBE0-D3(BJ)": 33.9, "r²SCAN-D4": 28.5, "LC-ωPBE-D3(BJ)": 35.4, "CCSD(T)": 32.6, "ωB97M-V in C-PCM": 33.3}], "agreement": {"margin": 4.0, "all methods": {"on_each_member's_sign": {"agree": 2, "disagree": 0, "too_close_to_tell": 1}, "on_each_pair's_order": {"agree": 2, "disagree": 0, "too_close_to_tell": 1}}, "PBE0-D3(BJ) against ωB97M-V": {"on_each_member's_sign": {"agree": 3, "disagree": 0}, "on_each_pair's_order": {"agree": 2, "disagree": 0, "too_close_to_tell": 1}, "mean_difference": 2.97, "mean_absolute_difference_as_percent_of_the_mean_size": 14.0, "mean_absolute_difference_in_changes_between_members_as_percent_of_their_mean_size": 6.0}, "r²SCAN-D4 against ωB97M-V": {"on_each_member's_sign": {"agree": 2, "disagree": 0, "too_close_to_tell": 1}, "on_each_pair's_order": {"agree": 2, "disagree": 0, "too_close_to_tell": 1}, "mean_difference": -2.63, "mean_absolute_difference_as_percent_of_the_mean_size": 12.4, "mean_absolute_difference_in_changes_between_members_as_percent_of_their_mean_size": 12.0}, "LC-ωPBE-D3(BJ) against ωB97M-V": {"on_each_member's_sign": {"agree": 3, "disagree": 0}, "on_each_pair's_order": {"agree": 2, "disagree": 0, "too_close_to_tell": 1}, "mean_difference": 4.77, "mean_absolute_difference_as_percent_of_the_mean_size": 22.4, "mean_absolute_difference_in_changes_between_members_as_percent_of_their_mean_size": 6.4}, "CCSD(T) against ωB97M-V": {"on_each_member's_sign": {"agree": 3, "disagree": 0}, "on_each_pair's_order": {"agree": 2, "disagree": 0, "too_close_to_tell": 1}, "mean_difference": 2.0, "mean_absolute_difference_as_percent_of_the_mean_size": 9.4, "mean_absolute_difference_in_changes_between_members_as_percent_of_their_mean_size": 6.9}, "ωB97M-V in C-PCM against ωB97M-V": {"on_each_member's_sign": {"agree": 3, "disagree": 0}, "on_each_pair's_order": {"agree": 2, "disagree": 0, "too_close_to_tell": 1}, "mean_difference": 2.17, "mean_absolute_difference_as_percent_of_the_mean_size": 10.2, "mean_absolute_difference_in_changes_between_members_as_percent_of_their_mean_size": 9.9}}}]}